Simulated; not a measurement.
{"series": "The size of Si on a site of Hf in crystals with a gap, at the charge +1", "what_changes": "the host", "about": "These values are gathered from the members' own records, and the series may have further members that aren't given here. A pair of members is compared in the methods that have both. The methods disagree on it if two put it in opposite orders, each by more than any stated margin, and it's otherwise too close to tell if one is within that margin. Signs are counted likewise. A percentage is null where the mean size is within the margin. Agreement between methods doesn't show that they're right.", "quantities": [{"quantity": "the relaxation volume with the Fermi level tied to the conduction band's edge, in Å³", "methods_and_checks": ["Plane-wave PAW DFT, from supercells' stresses, with each method on its own lattice. Against measurements, and as a share of their mean size, HSE06 missed the volumes of 12 dopants in Si, Ge, GaAs and diamond by 20% on average, the pressure shifts of 16 levels in Si, Ge, GaAs and InP by 19%, and the traceless dipoles of 6 defects in Si and diamond by 26%, with every clear sign right. Most of those levels' shifts are largely the band's own. No other host was checked, and so no oxide or nitride."], "members": [{"member": "monoclinic HfO2", "HSE06": -3.4, "DD-r²SCAN": -3.1, "r²SCAN": -3.7}, {"member": "polar Hf0.5Zr0.5O2 with its cations ordered", "HSE06": 7.9, "DD-r²SCAN": 7.7, "r²SCAN": 8.4}, {"member": "polar orthorhombic HfO2", "HSE06": -0.5, "DD-r²SCAN": -0.6, "r²SCAN": -0.7}], "agreement": {"margin": 0.7, "all methods": {"on_each_member's_sign": {"agree": 2, "disagree": 0, "too_close_to_tell": 1}, "on_each_pair's_order": {"agree": 3, "disagree": 0}}, "DD-r²SCAN against HSE06": {"on_each_member's_sign": {"agree": 2, "disagree": 0, "too_close_to_tell": 1}, "on_each_pair's_order": {"agree": 3, "disagree": 0}, "mean_difference": 0.0, "mean_absolute_difference_as_percent_of_the_mean_size": 5.1, "mean_absolute_difference_in_changes_between_members_as_percent_of_their_mean_size": 4.4}, "r²SCAN against HSE06": {"on_each_member's_sign": {"agree": 2, "disagree": 0, "too_close_to_tell": 1}, "on_each_pair's_order": {"agree": 3, "disagree": 0}, "mean_difference": 0.0, "mean_absolute_difference_as_percent_of_the_mean_size": 8.5, "mean_absolute_difference_in_changes_between_members_as_percent_of_their_mean_size": 7.1}}}]}